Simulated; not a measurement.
{"material": "Pm-3m FeCo(110) on Fm-3m CaF₂(110)", "family": "metals on semiconductors and insulators", "design": {"substrate": "CaF2", "film": "FeCo", "fit": 1}, "method": "One abrupt interface between two stoichiometric slabs in vacuum, at 0 K, with the film strained to the substrate. Indices are on the axes of each space group's standard setting. Each crystal was relaxed beforehand in r²SCAN+rVV10 in VASP. The learned potential PET-MAD ranked its faces and endings, and with D3 chose the arrangement, and but for magnetic metals and some other magnets set the film's thinning and inner displacements and each slab's far face, which DFT holds as they are. r²SCAN+rVV10 in our DFT code (PAW, 480 eV, dipole correction) relaxed up to 6 Å on each side of the interface, and the same atoms of each slab alone, for up to three pairs of endings. The values are those of the pair with the highest work of separation less the cost of its two cuts, which is the potential's less what the bare slabs gain in DFT. Band edges are those of the unstrained bulk crystals in HSE06, plus any spin–orbit shift from r²SCAN in VASP, lined up by the atoms' potentials in each slab's middle, and followed to the interface along any field there.", "check_against_measurements": {"summary": "The barriers were compared with published measurements on 249 pairs, whatever face was measured and with a pair's two barriers related by its measured gap, and were 0.45 eV off for electrons and 0.53 for holes (root mean square), with the largest misses on wide gaps. Their differences between two substrates under one metal beat predicting none, though for electrons only narrowly without the gaps of over 5 eV, but those between two metals on one substrate didn't: they were 0.44 eV off against 0.38, though 70% of those measured at 0.2 eV or more had the right sign. The works were compared with those of 62 pairs, mostly from liquid drops on ceramics or glass and then raised by 28% (the median by which the solid metals' calculated surface energies exceed their liquids' measured surface tensions), and were 0.76 J/m² too high on average, most of all on nitrides, SiC and diamond, and their differences were worse than predicting none (1.04 against 0.54 J/m²). The dipole is unchecked. Where two metals' barriers were calculated to differ by 0.65 eV or more, the measured difference was typically a third of that, so a ranking of metals is the calculation's, and may not hold in real contacts. The 25 electron barriers that were calculated at 0.6 eV or less, with 1.5 eV or more for holes, were 0.5 eV too low on average. About a fifth of the library was added after this comparison: most of its magnets, ordered alloys and semimetals, every crystal of over 24 atoms, and those with Pr, Nd or a noble gas. Eleven electron barriers with those metals, seven of them Cr's, were then 0.77 eV off, or 0.43 without Cr on BN, which was 2.2 eV too low. Three more were stopped unfinished.", "properties": {"electron barrier": {"bar": "missed, with an error in a change of substrate of 0.63 eV, against a bar of 0.40 and 1.31 for predicting no change", "least_change_taken_as_resolved": "0.65 eV"}, "hole barrier": {"bar": "missed, with an error in a change of substrate of 0.80 eV, against a bar of 0.40 and 1.71 for predicting no change", "least_change_taken_as_resolved": "0.8 eV"}}, "failed": {"a barrier's change between two metals on one substrate": "an error of 0.44 eV, against a bar of 0.40 and 0.38 for predicting no change", "work of separation": "an error in a change of 1.04 J/m², against a bar of 0.45 and 0.54 for predicting no change"}}, "known_limit": "Against measurements of liquid metals on crystals with a gap, this method's works of separation did worse than predicting no change. They are those of ideal, clean faces, and can be many times the measured ones, above all on diamond, SiC and nitrides. Our DFT code often warns that a k-mesh, which is shifted off Γ, lacks the crystal's symmetry. For 107 bulk crystals with that warning, the HSE06 gaps were within 0.1 eV of VASP's. Its effect on the slabs is untested.", "warnings": ["Nothing tests how far the two crystals would react in time, or whether this interface could be grown. Other faces, endings or oxygen contents can give very different values."], "substrate": {"formula": "CaF2", "space_group": "Fm-3m", "lattice_lengths_A": [5.427, 5.427, 5.427], "face": "(110)", "cells_in_the_ending": 1, "outer_planes_before_relaxing": "CaF₂, CaF₂ at 1.9 Å", "on_the_relaxed_bare_face": "each element's outermost atom lies at a depth of 0.0 Å for F and 0.2 Å for Ca", "hse06_gap_eV": 9.49, "r2scan_rvv10_gap_without_spin_orbit_coupling_eV": 7.94, "spin_orbit_coupling_included": false, "bare_ionisation_energy_eV": 8.78, "bare_electron_affinity_eV": -0.71}, "film": {"formula": "FeCo", "space_group": "Pm-3m", "lattice_lengths_A": [2.828, 2.828, 2.828], "face": "(110)", "cells_in_the_ending": 1, "outer_planes_before_relaxing": "FeCo, FeCo at 2.0 Å", "on_the_relaxed_bare_face": "each element's outermost atom lies at a depth of 0.0 Å for Fe and 0.2 Å for Co", "note": "The lattice lengths are the unstrained crystal's, and the bare levels the strained film's.", "bare_work_function_eV": 5.19}, "fit": "2 cells of FeCo(110) on 1 of CaF₂(110), with [1-10] along [1-10], in 20.8 Å² and 54 atoms; the film is strained by −4.0% and −4.0% in the plane and +4.5% along its normal", "values": {"electron_barrier_eV": 3.36, "hole_barrier_eV": 6.13, "work_of_separation_J_per_m2": 0.88, "shortest_distance_across_A": 2.28, "interface_dipole_eV": 2.54}, "standard_errors": {}, "definitions": {"electron_barrier_eV": "The substrate's conduction edge less the Fermi level.", "hole_barrier_eV": "The Fermi level less the substrate's valence edge.", "work_of_separation_J_per_m2": "The energy to part the interface into two relaxed slabs, with the film still strained.", "shortest_distance_across_A": "The shortest distance between an atom of the substrate and one of the film.", "interface_dipole_eV": "How far joining raises the film's levels against the substrate's, from where a common vacuum level puts them."}, "search": ["the learned potential PET-MAD, with D3's dispersion, relaxed 32 placings, and has a work of separation of 1.24 J/m² for this one", "CaF₂ ends, before relaxing and in one cell of its face, in CaF₂, CaF₂ at 1.9 Å", "FeCo ends, before relaxing and in one cell of its face, in FeCo, FeCo at 2.0 Å", "the potential has no spin, and was given Cr in place of Fe and Ni in place of Co", "in the search, ferromagnetic FeCo kept its bulk's structure throughout"], "other_endings": [], "bonding": "shortest distance across 2.28 Å (Fe–F, the film's atom first); contacts within 1.17 times their covalent radii and 0.7 Å of both atoms' shortest: Co–Ca 4.8 per nm² at 2.82 Å", "structure": {"cell_A": [[3.837, 0.0, 0.0], [0.0, 5.427, 0.0], [0.0, 0.0, 43.2]], "symbols": "Ca F F Ca F F Ca F F Ca F F Ca F F Ca F F Ca F F Ca F F Ca F F Ca F F Fe Co Fe Co Fe Co Fe Co Fe Co Fe Co Fe Co Fe Co Fe Co Fe Co Fe Co Fe Co", "substrate_atoms": 30, "positions_from_the_learned_potential_A": [[1.92, 2.71, 6.73], [0.0, 4.0, 6.55], [0.0, 1.43, 6.55], [0.0, 5.43, 8.4], [1.92, 1.35, 8.51], [1.92, 4.08, 8.51], [1.92, 2.71, 10.43], [0.0, 4.07, 10.39], [0.0, 1.35, 10.39], [0.0, 0.0, 12.32], [1.92, 1.36, 12.32], [1.92, 4.07, 12.32], [1.92, 2.71, 14.24], [0.0, 4.07, 14.24], [0.0, 1.36, 14.24], [0.0, 0.0, 16.16], [1.92, 1.36, 16.16], [1.92, 4.07, 16.16], [1.92, 2.71, 18.08], [0.0, 4.07, 18.08], [0.0, 1.36, 18.08], [3.84, 0.0, 19.93], [1.92, 1.36, 20.05], [1.92, 4.07, 20.05], [1.92, 2.71, 21.96], [3.84, 4.04, 21.94], [3.84, 1.39, 21.91], [3.84, 0.02, 23.67], [1.92, 1.35, 23.97], [1.92, 4.11, 24.06], [3.84, 4.11, 36.65], [1.92, 0.04, 36.65], [1.92, 4.11, 34.57], [3.84, 0.04, 34.57], [3.84, 4.11, 32.48], [1.92, 0.04, 32.48], [1.92, 4.11, 30.39], [3.84, 0.04, 30.39], [3.84, 4.11, 28.3], [1.92, 0.04, 28.3], [1.92, 4.11, 26.21], [3.84, 0.04, 26.21], [3.84, 1.4, 36.65], [1.92, 2.75, 36.65], [1.92, 1.4, 34.57], [3.84, 2.75, 34.57], [3.84, 1.4, 32.48], [1.92, 2.75, 32.48], [1.92, 1.4, 30.39], [3.84, 2.75, 30.39], [3.84, 1.4, 28.3], [1.92, 2.75, 28.3], [1.92, 1.4, 26.21], [3.84, 2.75, 26.21]], "relaxed_positions_A": [[1.92, 2.71, 6.73], [0.0, 4.0, 6.55], [0.0, 1.43, 6.55], [0.0, 5.43, 8.4], [1.92, 1.35, 8.51], [1.92, 4.08, 8.51], [1.92, 2.71, 10.43], [0.0, 4.07, 10.39], [0.0, 1.35, 10.39], [0.0, 0.0, 12.32], [1.92, 1.36, 12.32], [1.92, 4.07, 12.32], [1.92, 2.71, 14.24], [0.0, 4.07, 14.24], [0.0, 1.36, 14.24], [0.0, 0.0, 16.16], [1.92, 1.36, 16.16], [1.92, 4.07, 16.16], [1.92, 2.71, 18.08], [0.0, 4.07, 18.08], [0.0, 1.36, 18.08], [3.84, 0.0, 19.97], [1.92, 1.36, 20.0], [1.92, 4.07, 20.0], [1.92, 2.72, 21.95], [3.84, 4.06, 21.88], [3.84, 1.38, 21.87], [3.84, 0.01, 23.69], [1.92, 1.33, 23.84], [1.92, 4.1, 23.85], [3.84, 4.08, 36.61], [1.92, 0.01, 36.61], [1.92, 4.08, 34.52], [3.84, 0.01, 34.52], [3.84, 4.08, 32.43], [1.92, 0.01, 32.43], [1.92, 4.08, 30.38], [3.84, 0.01, 30.4], [3.84, 4.07, 28.36], [1.92, 0.01, 28.35], [1.92, 4.08, 26.13], [3.84, 0.01, 26.51], [3.84, 1.36, 36.61], [1.92, 2.72, 36.61], [1.92, 1.36, 34.52], [3.84, 2.72, 34.52], [3.84, 1.36, 32.43], [1.92, 2.72, 32.43], [1.92, 1.36, 30.38], [3.84, 2.72, 30.41], [3.84, 1.37, 28.36], [1.92, 2.72, 28.34], [1.92, 1.36, 26.14], [3.84, 2.72, 26.46]], "largest_force_eV_per_A": 0.038}, "run_times": ["structure search with the learned potential PET-MAD and D3 (54 atoms): 98 s on 16 vCPUs (AMD EPYC).", "r²SCAN+rVV10 potentials and edges of a bulk crystal in our DFT code (3 atoms): 9 s on 16 vCPUs (Intel Xeon).", "HSE06 band edges of a bulk crystal in our DFT code (3 atoms): 5 s on 16 vCPUs (Intel Xeon).", "r²SCAN+rVV10 relaxation of a slab in our DFT code, 3 runs (24 to 54 atoms): 47 to 805 s each on 16 vCPUs (Intel Xeon).", "r²SCAN+rVV10 single point of a slab in our DFT code, 3 runs (24 to 54 atoms): 65 to 169 s each on 16 vCPUs (AMD EPYC, Intel Xeon)."]}